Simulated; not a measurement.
{"series": "Core-level shifts of the host's atoms around a guest on a site of Al next to Zr on a site of Al in α-Al₂O₃", "what_changes": "the guest and the charge, and with them at times the shape or the kind of site", "about": "These values are gathered from the members' own records, and the series may have further members that aren't given here. A pair of members is compared in the methods that have both. The methods disagree on it if two put it in opposite orders, each by more than any stated margin, and it's otherwise too close to tell if one is within that margin. Signs are counted likewise. A percentage is null where the mean size is within the margin. Agreement between methods doesn't show that they're right.", "quantities": [{"quantity": "the O 1s shift of any O that is bonded to H, or else of the defect's own O, or else of the one whose bonds it changes most, or if our count of bonds finds none, of the one within 5.5 Å that has the largest initial-state shift, against its own site in the perfect crystal (or, if it's on none, the mean of the sites), in eV", "methods_and_checks": ["Each is a ΔSCF shift in VASP, with a whole core hole, on r²SCAN's structure in a cell of 190 sites, and is positive for a higher binding energy. A small v is a vacancy. This method missed its lab check: r²SCAN's shifts of hosts' atoms were a mean 56% off those measured for the same bonds at surfaces, at interfaces and in films, mostly too large at charged defects and too small at neutral ones, and its shifts of guests were 89% off. That of Si–H in silicon had the wrong sign, and no metal's line was checked."], "members": [{"member": "C_Al–Zr_Al(+2)", "note": "The O is on or near a site of its own, 1.3 Å from the nearest part of the defect, and has 1 C at 1.30 Å and 1 Al at 2.01 Å.", "r²SCAN": 3.15, "HSE06": 3.15, "PBEsol": 3.0}, {"member": "Ca_Al–Zr_Al(0)", "note": "The O is on or near a site of its own, 2.1 Å from the nearest part of the defect, and has 2 Al at 1.84 to 1.86 Å, 1 Zr at 2.08 Å and 1 Ca at 2.36 Å. Another O's initial-state shift in r²SCAN is the other way, +0.36 eV against this one's -0.15.", "r²SCAN": -0.46, "HSE06": -0.42, "PBEsol": -0.45}, {"member": "Ga_Al–Zr_Al(+1)", "note": "The O is on or near a site of its own, 2.1 Å from the nearest part of the defect, and has 2 Al at 1.87 to 1.88 Å, 1 Ga at 2.10 Å and 1 Zr at 2.14 Å.", "r²SCAN": 0.26, "HSE06": 0.31, "PBEsol": 0.25}, {"member": "Ga_Al–Zr_Al(-1)", "note": "The O is on or near a site of its own, 2.1 Å from the nearest part of the defect, and has 2 Al at 1.77 Å and 1 Zr at 2.05 Å.", "r²SCAN": -1.67, "HSE06": -1.66, "PBEsol": -1.59}, {"member": "Ge_Al–Zr_Al(0)", "note": "The O is on or near a site of its own, 2.0 Å from the nearest part of the defect, and has 2 Al at 1.78 Å and 1 Zr at 2.05 Å. Another O's initial-state shift in r²SCAN is the other way, +0.68 eV against this one's -0.61.", "r²SCAN": -1.02, "HSE06": -1.0, "PBEsol": -0.96}, {"member": "Hf_Al–Zr_Al(-2)", "note": "The O is on or near a site of its own, 2.1 Å from the nearest part of the defect, and has 2 Al at 1.73 to 1.78 Å, 1 Hf at 2.11 Å and 1 Zr at 2.13 Å.", "r²SCAN": -1.88, "HSE06": -1.82, "PBEsol": -1.74}, {"member": "Hf_Al–Zr_Al(0)", "note": "The O is on or near a site of its own, 2.1 Å from the nearest part of the defect, and has 2 Al at 1.83 to 1.84 Å, 1 Hf at 2.15 Å and 1 Zr at 2.19 Å.", "r²SCAN": -0.4, "HSE06": -0.36, "PBEsol": -0.35}, {"member": "La_Al–Zr_Al(+1)", "note": "The O is on or near a site of its own, 2.1 Å from the nearest part of the defect, and has 2 Al at 1.86 to 1.87 Å, 1 Zr at 2.09 Å and 1 La at 2.54 Å. Another O shifts the other way, by +0.40 eV in r²SCAN.", "r²SCAN": -0.09, "HSE06": -0.04, "PBEsol": -0.08}, {"member": "Mg_Al–Zr_Al(0)", "note": "The O is on or near a site of its own, 2.0 Å from the nearest part of the defect, and has 2 Al at 1.81 to 1.91 Å, 1 Zr at 1.95 Å and 1 Mg at 2.13 Å.", "r²SCAN": -0.09, "HSE06": -0.06, "PBEsol": -0.09}, {"member": "Si_Al–Zr_Al(0)", "note": "The O is on or near a site of its own, 1.7 Å from the nearest part of the defect, and has 1 Si at 1.72 Å and 3 Al at 1.89 to 2.13 Å. Another O's initial-state shift in r²SCAN is the other way, -0.78 eV against this one's +0.90.", "r²SCAN": 0.62, "HSE06": 0.62, "PBEsol": 0.56}, {"member": "Y_Al–Zr_Al(+1)", "note": "The O is on or near a site of its own, 2.1 Å from the nearest part of the defect, and has 2 Al at 1.87 to 1.88 Å, 1 Zr at 2.12 Å and 1 Y at 2.35 Å.", "r²SCAN": 0.07, "HSE06": 0.12, "PBEsol": 0.07}, {"member": "Zn_Al–Zr_Al(0)", "note": "The O is on or near a site of its own, 2.1 Å from the nearest part of the defect, and has 2 Al at 1.84 Å, 1 Zr at 2.07 Å and 1 Zn at 2.30 Å. Another O's initial-state shift in r²SCAN is the other way, +0.30 eV against this one's -0.09.", "r²SCAN": -0.47, "HSE06": -0.43, "PBEsol": -0.47}, {"member": "Zr_Al–Zr_Al(-2)", "note": "The O is on or near a site of its own, 2.1 Å from the nearest part of the defect, and has 2 Al at 1.72 to 1.81 Å and 2 Zr at 2.11 to 2.13 Å.", "r²SCAN": -2.08, "HSE06": -2.03, "PBEsol": -1.94}, {"member": "Zr_Al–Zr_Al(0)", "note": "The O is on or near a site of its own, 2.2 Å from the nearest part of the defect, and has 2 Al at 1.83 Å and 2 Zr at 2.17 Å. In the search for starts, another spin was too close to this closed shell to tell which is lower.", "r²SCAN": -0.43, "HSE06": -0.38, "PBEsol": -0.38}], "agreement": {"margin": 0.1, "all methods": {"on_each_member's_sign": {"agree": 11, "disagree": 0, "too_close_to_tell": 3}, "on_each_pair's_order": {"agree": 84, "disagree": 0, "too_close_to_tell": 7}}, "HSE06 against r²SCAN": {"on_each_member's_sign": {"agree": 11, "disagree": 0, "too_close_to_tell": 3}, "on_each_pair's_order": {"agree": 84, "disagree": 0, "too_close_to_tell": 7}, "mean_difference": 0.035, "mean_absolute_difference_as_percent_of_the_mean_size": 3.9, "mean_absolute_difference_in_changes_between_members_as_percent_of_their_mean_size": 1.6}, "PBEsol against r²SCAN": {"on_each_member's_sign": {"agree": 11, "disagree": 0, "too_close_to_tell": 3}, "on_each_pair's_order": {"agree": 84, "disagree": 0, "too_close_to_tell": 7}, "mean_difference": 0.0229, "mean_absolute_difference_as_percent_of_the_mean_size": 6.0, "mean_absolute_difference_in_changes_between_members_as_percent_of_their_mean_size": 6.2}}}, {"quantity": "the Al 2p shift of the defect's own Al, or else of the one whose bonds it changes most, or if our count of bonds finds none, of the one within 5.5 Å that has the largest initial-state shift, against its own site in the perfect crystal (or, if it's on none, the mean of the sites), in eV", "methods_and_checks": ["Each is a ΔSCF shift in VASP, with a whole core hole, on r²SCAN's structure in a cell of 190 sites, and is positive for a higher binding energy. A small v is a vacancy. This method missed its lab check: r²SCAN's shifts of hosts' atoms were a mean 56% off those measured for the same bonds at surfaces, at interfaces and in films, mostly too large at charged defects and too small at neutral ones, and its shifts of guests were 89% off. That of Si–H in silicon had the wrong sign, and no metal's line was checked. In our tests on a few gas molecules, the frozen core of this PAW file for Al put two Al 2p shifts a mean 0.15 eV (12%) off all-electron ΔSCF's in PySCF."], "members": [{"member": "Ge_Al–Zr_Al(-2)", "note": "The Al is on or near a site of its own, 2.5 Å from the nearest part of the defect, and has 3 O at 1.79 Å. With the hole the far atoms feel only part of the charge that they do of a hole in the perfect crystal (73% in PBEsol). So some charge may have fallen towards that hole, or another final state may lie close by, and this shift is less sure.", "r²SCAN": -1.26, "HSE06": -1.19, "PBEsol": -1.19}, {"member": "Si_Al–Zr_Al(-2)", "note": "The Al is on or near a site of its own, 2.4 Å from the nearest part of the defect, and has 3 O at 1.79 Å.", "r²SCAN": -1.7, "HSE06": -1.62, "PBEsol": -1.58}, {"member": "Zr_Al–Zr_Al(-2)", "note": "The Al is on or near a site of its own, 3.3 Å from the nearest part of the defect, and has 6 O at 1.72 to 2.07 Å. It was chosen for its initial-state shift.", "r²SCAN": -1.23, "HSE06": -1.22, "PBEsol": -1.2}], "agreement": {"margin": 0.1, "all methods": {"on_each_member's_sign": {"agree": 3, "disagree": 0}, "on_each_pair's_order": {"agree": 2, "disagree": 0, "too_close_to_tell": 1}}, "HSE06 against r²SCAN": {"on_each_member's_sign": {"agree": 3, "disagree": 0}, "on_each_pair's_order": {"agree": 2, "disagree": 0, "too_close_to_tell": 1}, "mean_difference": 0.0533, "mean_absolute_difference_as_percent_of_the_mean_size": 3.8, "mean_absolute_difference_in_changes_between_members_as_percent_of_their_mean_size": 14.9}, "PBEsol against r²SCAN": {"on_each_member's_sign": {"agree": 3, "disagree": 0}, "on_each_pair's_order": {"agree": 2, "disagree": 0, "too_close_to_tell": 1}, "mean_difference": 0.0733, "mean_absolute_difference_as_percent_of_the_mean_size": 5.3, "mean_absolute_difference_in_changes_between_members_as_percent_of_their_mean_size": 19.1}}}]}